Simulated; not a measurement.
{"material": "Cmcm NbB(001) on I4/mmm Pr₂O₂Te(101)", "family": "metals on semiconductors and insulators", "design": {"substrate": "Pr2O2Te", "film": "NbB", "fit": 1}, "method": "One abrupt interface between two stoichiometric slabs in vacuum, at 0 K, with the film strained to the substrate. Indices are on the axes of each space group's standard setting. Each crystal was relaxed beforehand in r²SCAN+rVV10 in VASP. The learned potential PET-MAD ranked its faces and endings, and with D3 chose the arrangement, and but for magnetic metals and some other magnets set the film's thinning and inner displacements and each slab's far face, which DFT holds as they are. r²SCAN+rVV10 in our DFT code (PAW, 480 eV, dipole correction) relaxed up to 6 Å on each side of the interface, and the same atoms of each slab alone, for up to three pairs of endings. The values are those of the pair with the highest work of separation less the cost of its two cuts, which is the potential's less what the bare slabs gain in DFT. Band edges are those of the unstrained bulk crystals in HSE06, plus any spin–orbit shift from r²SCAN in VASP, lined up by the atoms' potentials in each slab's middle, and followed to the interface along any field there.", "check_against_measurements": {"summary": "The barriers were compared with published measurements on 249 pairs, whatever face was measured and with a pair's two barriers related by its measured gap, and were 0.45 eV off for electrons and 0.53 for holes (root mean square), with the largest misses on wide gaps. Their differences between two substrates under one metal beat predicting none, though for electrons only narrowly without the gaps of over 5 eV, but those between two metals on one substrate didn't: they were 0.44 eV off against 0.38, though 70% of those measured at 0.2 eV or more had the right sign. The works were compared with those of 62 pairs, mostly from liquid drops on ceramics or glass and then raised by 28% (the median by which the solid metals' calculated surface energies exceed their liquids' measured surface tensions), and were 0.76 J/m² too high on average, most of all on nitrides, SiC and diamond, and their differences were worse than predicting none (1.04 against 0.54 J/m²). The dipole is unchecked. Where two metals' barriers were calculated to differ by 0.65 eV or more, the measured difference was typically a third of that, so a ranking of metals is the calculation's, and may not hold in real contacts. The 25 electron barriers that were calculated at 0.6 eV or less, with 1.5 eV or more for holes, were 0.5 eV too low on average. About a fifth of the library was added after this comparison: most of its magnets, ordered alloys and semimetals, every crystal of over 24 atoms, and those with Pr, Nd or a noble gas. Eleven electron barriers with those metals, seven of them Cr's, were then 0.77 eV off, or 0.43 without Cr on BN, which was 2.2 eV too low. Three more were stopped unfinished.", "properties": {"electron barrier": {"bar": "missed, with an error in a change of substrate of 0.63 eV, against a bar of 0.40 and 1.31 for predicting no change", "least_change_taken_as_resolved": "0.65 eV"}, "hole barrier": {"bar": "missed, with an error in a change of substrate of 0.80 eV, against a bar of 0.40 and 1.71 for predicting no change", "least_change_taken_as_resolved": "0.8 eV"}}, "failed": {"a barrier's change between two metals on one substrate": "an error of 0.44 eV, against a bar of 0.40 and 0.38 for predicting no change", "work of separation": "an error in a change of 1.04 J/m², against a bar of 0.45 and 0.54 for predicting no change"}}, "known_limit": "Against measurements of liquid metals on crystals with a gap, this method's works of separation did worse than predicting no change. They are those of ideal, clean faces, and can be many times the measured ones, above all on diamond, SiC and nitrides.", "warnings": ["The 4f electrons of Pr are held in the core, as for a trivalent atom, by pslibrary's PAW files with an added f projector that was set by agreement with VASP.", "In real Pr₂O₂Te, 4f levels can lie inside this gap, which may then be narrower, and neither code has them.", "Nothing tests how far the two crystals would react in time, or whether this interface could be grown. Other faces, endings or oxygen contents can give very different values."], "substrate": {"formula": "Pr2O2Te", "space_group": "I4/mmm", "lattice_lengths_A": [4.078, 4.078, 12.969], "face": "(101)", "cells_in_the_ending": 1, "outer_planes_before_relaxing": "Pr, O at 0.4 Å, Te at 1.3 Å, O at 2.3 Å", "on_the_relaxed_bare_face": "each element's outermost atom lies at a depth of 0.0 Å for Pr, 0.1 Å for O and 1.1 Å for Te", "hse06_gap_eV": 2.25, "r2scan_rvv10_gap_without_spin_orbit_coupling_eV": 2.06, "spin_orbit_coupling_included": true, "bare_ionisation_energy_eV": 3.15, "bare_electron_affinity_eV": 0.9}, "film": {"formula": "NbB", "space_group": "Cmcm", "lattice_lengths_A": [3.292, 8.725, 3.164], "face": "(001)", "cells_in_the_ending": 1, "outer_planes_before_relaxing": "NbB, NbB at 1.6 Å", "on_the_relaxed_bare_face": "each element's outermost atom lies at a depth of 0.0 Å for Nb and 0.1 Å for B", "note": "The lattice lengths are the unstrained crystal's, and the bare levels the strained film's.", "bare_work_function_eV": 3.36}, "fit": "6 cells of NbB(001) on 3 of Pr₂O₂Te(101), with [110] along [1-3-1], in 83.2 Å² and 171 atoms; the film is strained by −0.7% and −2.8% in the plane and +0.8% along its normal", "values": {"electron_barrier_eV": 0.67, "hole_barrier_eV": 1.57, "work_of_separation_J_per_m2": 1.48, "shortest_distance_across_A": 2.02, "interface_dipole_eV": 1.79}, "standard_errors": {}, "definitions": {"electron_barrier_eV": "The substrate's conduction edge less the Fermi level.", "hole_barrier_eV": "The Fermi level less the substrate's valence edge.", "work_of_separation_J_per_m2": "The energy to part the interface into two relaxed slabs, with the film still strained.", "shortest_distance_across_A": "The shortest distance between an atom of the substrate and one of the film.", "interface_dipole_eV": "How far joining raises the film's levels against the substrate's, from where a common vacuum level puts them."}, "search": ["the learned potential PET-MAD, with D3's dispersion, relaxed 32 placings, and has a work of separation of 1.49 J/m² for this one", "Pr₂O₂Te ends, before relaxing and in one cell of its face, in Pr, O at 0.4 Å, Te at 1.3 Å, O at 2.3 Å", "NbB ends, before relaxing and in one cell of its face, in NbB, NbB at 1.6 Å", "the potential has no spin, and was given La in place of Pr"], "other_endings": [], "bonding": "shortest distance across 2.02 Å (Nb–O, the film's atom first); contacts within 1.17 times their covalent radii and 0.7 Å of both atoms' shortest: Nb–O 3.6 per nm² at 2.02–2.11 Å, B–Pr 6.0 per nm² at 2.57–3.07 Å, Nb–Pr 2.4 per nm² at 2.94–3.14 Å, Nb–Te 3.6 per nm² at 3.09–3.33 Å", "structure": {"cell_A": [[-6.118, -6.798, 0.0], [6.118, -6.798, 0.0], [0.0, 0.0, 44.8]], "symbols": "Pr O Te O Pr Pr O Te O Pr Pr O Te O Pr Pr O Te O Pr Pr O Te O Pr Pr O Te O Pr Pr O Te O Pr Pr O Te O Pr Pr O Te O Pr Pr O Te O Pr Pr O Te O Pr Pr O Te O Pr Pr O Te O Pr Pr O Te O Pr Pr O Te O Pr Nb B Nb B Nb B Nb B Nb B Nb B Nb B Nb B Nb B Nb B Nb B Nb B Nb B Nb B Nb B Nb B Nb B Nb B Nb B Nb B Nb B Nb B Nb B Nb B Nb B Nb B Nb B Nb B Nb B Nb B Nb B Nb B Nb B Nb B Nb B Nb B Nb B Nb B Nb B Nb B Nb B Nb B Nb B Nb B Nb B Nb B Nb B Nb B", "substrate_atoms": 75, "positions_from_the_learned_potential_A": [[-2.04, -6.39, 6.74], [-0.0, -5.38, 6.88], [4.08, -8.83, 7.81], [-2.04, -5.68, 8.85], [0.0, -4.5, 9.11], [-0.0, -0.62, 10.49], [0.0, -6.23, 10.79], [-2.04, -3.13, 11.79], [-0.0, -0.03, 12.76], [0.0, -5.71, 13.11], [-0.0, -1.77, 14.35], [4.08, -7.44, 14.71], [-2.04, -4.35, 15.68], [-0.0, -1.26, 16.65], [4.08, -6.93, 17.0], [-0.0, -3.0, 18.24], [4.08, -8.67, 18.6], [-2.04, -5.57, 19.57], [-0.03, -2.45, 20.57], [4.07, -8.06, 20.84], [-0.11, -4.28, 22.03], [-2.05, -3.02, 22.46], [-2.05, -6.68, 23.2], [-0.55, -4.15, 24.84], [-2.02, -2.33, 24.73], [2.04, -6.39, 6.74], [4.08, -5.38, 6.88], [-4.08, -8.83, 7.81], [2.04, -5.68, 8.85], [-2.04, -11.3, 9.11], [-2.04, -7.42, 10.49], [4.08, -6.23, 10.79], [2.04, -3.13, 11.79], [-2.04, -6.83, 12.76], [4.08, -5.71, 13.11], [-2.04, -8.57, 14.35], [-4.08, -7.44, 14.71], [2.04, -4.35, 15.68], [-2.04, -8.06, 16.65], [-4.08, -6.93, 17.0], [-2.04, -9.79, 18.24], [-4.08, -8.67, 18.6], [2.04, -5.57, 19.57], [-2.01, -9.26, 20.58], [-4.07, -8.14, 20.92], [-1.89, -10.78, 22.33], [2.01, -3.16, 22.44], [2.38, -6.31, 23.81], [-1.77, -9.83, 24.74], [1.74, -3.23, 24.79], [-0.0, -13.19, 6.74], [-4.08, -5.38, 6.88], [0.0, -8.83, 7.81], [0.0, -12.47, 8.85], [2.04, -11.3, 9.11], [2.04, -7.42, 10.49], [-4.08, -6.23, 10.79], [-0.0, -9.93, 11.79], [2.04, -6.83, 12.76], [-4.08, -5.71, 13.11], [2.04, -8.57, 14.35], [-0.0, -7.44, 14.71], [-0.0, -11.15, 15.68], [2.04, -8.06, 16.65], [0.0, -6.93, 17.0], [2.04, -9.79, 18.24], [-0.0, -8.67, 18.6], [-0.0, -12.37, 19.57], [2.07, -9.23, 20.57], [0.02, -8.03, 20.81], [2.05, -10.96, 22.26], [0.12, -9.68, 22.5], [-5.69, -6.95, 24.39], [1.96, -10.15, 24.75], [0.22, -8.48, 24.58], [1.02, -3.73, 38.06], [0.06, -6.2, 37.97], [1.88, -6.0, 36.52], [2.78, -3.7, 36.47], [0.99, -3.79, 34.9], [0.09, -6.12, 34.88], [1.88, -6.01, 33.29], [2.78, -3.68, 33.29], [0.99, -3.8, 31.71], [0.08, -6.13, 31.69], [1.86, -6.03, 30.09], [2.78, -3.68, 30.14], [0.96, -3.8, 28.49], [0.1, -6.1, 28.45], [1.92, -6.08, 26.86], [2.72, -3.66, 27.17], [-2.04, -7.13, 38.06], [-3.0, -9.6, 37.97], [-1.18, -9.4, 36.52], [-0.28, -7.1, 36.47], [-2.07, -7.19, 34.9], [-2.97, -9.52, 34.88], [-1.18, -9.41, 33.29], [-0.27, -7.07, 33.29], [-2.06, -7.19, 31.69], [-2.97, -9.53, 31.71], [-1.18, -9.41, 30.1], [-0.28, -7.09, 30.08], [-2.05, -7.2, 28.43], [-2.99, -9.49, 28.56], [-1.39, -9.67, 26.74], [-0.23, -7.02, 26.99], [-2.04, -2.6, 38.06], [-3.0, -5.06, 37.97], [-1.18, -4.87, 36.52], [-0.28, -2.57, 36.47], [-2.07, -2.66, 34.9], [-2.97, -4.99, 34.88], [-1.18, -4.88, 33.29], [-0.27, -2.54, 33.29], [-2.07, -2.66, 31.7], [-2.97, -4.99, 31.69], [-1.17, -4.88, 30.08], [-0.28, -2.54, 30.13], [-2.07, -2.67, 28.44], [-2.93, -4.95, 28.49], [-1.1, -4.91, 26.68], [-0.24, -2.44, 27.1], [-5.1, -6.0, 38.06], [0.06, -1.66, 37.97], [-4.24, -8.27, 36.52], [-3.34, -5.97, 36.47], [-5.12, -6.06, 34.9], [0.09, -1.59, 34.88], [-4.24, -8.28, 33.29], [-3.33, -5.94, 33.29], [-5.12, -6.06, 31.7], [0.08, -1.6, 31.71], [-4.24, -8.27, 30.12], [-3.31, -5.94, 30.11], [-5.1, -6.05, 28.51], [0.07, -1.57, 28.59], [-4.31, -8.17, 26.99], [-3.26, -5.85, 27.04], [4.08, -4.86, 38.06], [3.12, -7.33, 37.97], [4.94, -7.14, 36.52], [-0.28, -11.63, 36.47], [4.05, -4.93, 34.9], [3.14, -7.26, 34.88], [4.94, -7.14, 33.29], [-0.27, -11.61, 33.29], [4.05, -4.93, 31.71], [3.14, -7.26, 31.7], [4.92, -7.15, 30.11], [-0.27, -11.6, 30.14], [4.04, -4.94, 28.53], [3.15, -7.25, 28.53], [5.0, -7.09, 26.95], [-0.25, -11.57, 27.11], [1.02, -8.26, 38.06], [0.06, -10.73, 37.97], [1.88, -10.53, 36.52], [2.78, -8.23, 36.47], [0.99, -8.32, 34.9], [0.09, -10.66, 34.88], [1.88, -10.54, 33.29], [2.78, -8.21, 33.29], [0.99, -8.33, 31.69], [0.09, -10.65, 31.7], [1.89, -10.54, 30.09], [2.77, -8.22, 30.1], [0.98, -8.35, 28.41], [0.09, -10.62, 28.52], [1.83, -10.65, 26.75], [2.84, -8.14, 27.05]], "relaxed_positions_A": [[-2.04, -6.39, 6.74], [0.0, -5.38, 6.88], [4.08, -8.83, 7.81], [-2.04, -5.68, 8.85], [0.0, -4.5, 9.11], [-0.0, -0.62, 10.49], [0.0, -6.23, 10.79], [-2.04, -3.13, 11.79], [0.0, -0.03, 12.76], [0.0, -5.71, 13.11], [0.0, -1.77, 14.35], [4.08, -7.44, 14.71], [-2.04, -4.35, 15.68], [0.0, -1.26, 16.65], [4.08, -6.93, 17.0], [0.0, -3.0, 18.24], [4.08, -8.67, 18.6], [-2.04, -5.57, 19.57], [-0.04, -2.47, 20.55], [4.07, -8.1, 20.85], [-0.12, -4.28, 22.08], [-2.06, -3.03, 22.46], [-2.05, -6.72, 23.15], [-0.53, -4.2, 24.75], [-2.02, -2.36, 24.74], [2.04, -6.39, 6.74], [4.08, -5.38, 6.88], [-4.08, -8.83, 7.81], [2.04, -5.68, 8.85], [-2.04, -11.3, 9.11], [-2.04, -7.42, 10.49], [4.08, -6.23, 10.79], [2.04, -3.13, 11.79], [-2.04, -6.83, 12.76], [4.08, -5.71, 13.11], [-2.04, -8.57, 14.35], [-4.08, -7.44, 14.71], [2.04, -4.35, 15.68], [-2.04, -8.06, 16.65], [-4.08, -6.93, 17.0], [-2.04, -9.79, 18.24], [-4.08, -8.67, 18.6], [2.04, -5.57, 19.57], [-2.01, -9.3, 20.55], [-4.07, -8.19, 20.93], [-1.9, -10.73, 22.41], [2.0, -3.17, 22.44], [2.4, -6.34, 23.72], [-1.76, -9.82, 24.7], [1.69, -3.3, 24.8], [0.0, -13.19, 6.74], [-4.08, -5.38, 6.88], [0.0, -8.83, 7.81], [0.0, -12.47, 8.85], [2.04, -11.3, 9.11], [2.04, -7.42, 10.49], [-4.08, -6.23, 10.79], [0.0, -9.93, 11.79], [2.04, -6.83, 12.76], [-4.08, -5.71, 13.11], [2.04, -8.57, 14.35], [0.0, -7.44, 14.71], [0.0, -11.15, 15.68], [2.04, -8.06, 16.65], [0.0, -6.93, 17.0], [2.04, -9.79, 18.24], [0.0, -8.67, 18.6], [0.0, -12.37, 19.57], [2.06, -9.26, 20.55], [0.01, -8.07, 20.81], [2.05, -10.96, 22.3], [0.14, -9.67, 22.51], [-5.77, -6.99, 24.19], [1.96, -10.18, 24.7], [0.26, -8.45, 24.57], [1.03, -3.71, 38.02], [0.07, -6.18, 37.93], [1.89, -5.98, 36.48], [2.79, -3.68, 36.43], [1.0, -3.77, 34.86], [0.1, -6.11, 34.84], [1.89, -5.99, 33.25], [2.8, -3.66, 33.25], [0.99, -3.77, 31.66], [0.09, -6.11, 31.65], [1.87, -6.01, 30.05], [2.78, -3.66, 30.1], [0.96, -3.77, 28.45], [0.12, -6.08, 28.43], [1.93, -6.06, 26.85], [2.71, -3.67, 27.12], [-2.03, -7.11, 38.02], [-2.99, -9.58, 37.93], [-1.17, -9.38, 36.48], [-0.27, -7.08, 36.43], [-2.05, -7.17, 34.86], [-2.96, -9.51, 34.84], [-1.17, -9.39, 33.25], [-0.26, -7.06, 33.25], [-2.05, -7.17, 31.65], [-2.97, -9.5, 31.67], [-1.18, -9.4, 30.05], [-0.27, -7.08, 30.05], [-2.03, -7.18, 28.4], [-3.0, -9.46, 28.52], [-1.41, -9.68, 26.69], [-0.22, -7.01, 26.96], [-2.03, -2.58, 38.02], [-2.99, -5.05, 37.93], [-1.17, -4.85, 36.48], [-0.27, -2.55, 36.43], [-2.05, -2.64, 34.86], [-2.96, -4.97, 34.84], [-1.17, -4.86, 33.25], [-0.26, -2.52, 33.25], [-2.06, -2.63, 31.65], [-2.96, -4.97, 31.66], [-1.16, -4.87, 30.04], [-0.27, -2.52, 30.09], [-2.05, -2.66, 28.39], [-2.93, -4.93, 28.46], [-1.1, -4.91, 26.66], [-0.23, -2.44, 27.03], [-5.09, -5.98, 38.02], [0.07, -1.65, 37.93], [-4.23, -8.25, 36.48], [-3.33, -5.95, 36.43], [-5.11, -6.04, 34.86], [0.1, -1.57, 34.84], [-4.23, -8.26, 33.25], [-3.32, -5.92, 33.25], [-5.11, -6.03, 31.66], [0.09, -1.57, 31.67], [-4.23, -8.26, 30.09], [-3.31, -5.93, 30.09], [-5.09, -6.03, 28.49], [0.08, -1.55, 28.52], [-4.3, -8.11, 26.97], [-3.25, -5.85, 27.02], [4.09, -4.84, 38.02], [3.13, -7.31, 37.93], [4.95, -7.12, 36.48], [-0.27, -11.61, 36.43], [4.06, -4.91, 34.86], [3.16, -7.24, 34.84], [4.95, -7.13, 33.25], [-0.26, -11.59, 33.25], [4.06, -4.9, 31.67], [3.15, -7.24, 31.66], [4.93, -7.13, 30.08], [-0.26, -11.59, 30.1], [4.05, -4.93, 28.51], [3.17, -7.23, 28.48], [5.01, -7.07, 26.91], [-0.26, -11.57, 27.08], [1.03, -8.24, 38.02], [0.07, -10.71, 37.93], [1.89, -10.52, 36.48], [2.79, -8.21, 36.43], [1.0, -8.31, 34.86], [0.1, -10.64, 34.84], [1.89, -10.53, 33.25], [2.8, -8.19, 33.25], [1.01, -8.3, 31.65], [0.1, -10.63, 31.66], [1.9, -10.52, 30.05], [2.79, -8.2, 30.06], [0.99, -8.34, 28.38], [0.09, -10.61, 28.5], [1.83, -10.63, 26.73], [2.85, -8.14, 27.0]], "largest_force_eV_per_A": 0.042}, "run_times": ["structure search with the learned potential PET-MAD and D3 (171 atoms): 341 s on 16 vCPUs (AMD EPYC).", "r²SCAN+rVV10 potentials and edges of a bulk crystal in our DFT code (5 atoms): 6 s on 16 vCPUs (AMD EPYC).", "HSE06 band edges of a bulk crystal in our DFT code (5 atoms): 37 s on 16 vCPUs (Intel Xeon).", "r²SCAN+rVV10 relaxation of a slab in our DFT code, 3 runs (75 to 171 atoms): 79 to 519 s each on 16 vCPUs (AMD EPYC, Intel Xeon).", "r²SCAN+rVV10 single point of a slab in our DFT code, 3 runs (75 to 171 atoms): 94 to 392 s each on 16 vCPUs (AMD EPYC, Intel Xeon)."]}